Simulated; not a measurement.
{"material": "I4₁/a HfGeO₄(001) on Fm-3m SrS(100)", "family": "junctions of semiconductors and insulators", "design": {"substrate": "SrS", "film": "HfGeO4", "fit": 1}, "method": "One abrupt interface between two stoichiometric slabs in vacuum, at 0 K, with the film strained to the substrate. Each crystal was relaxed beforehand in r²SCAN+rVV10 in VASP. The learned potential PET-MAD ranked its faces and endings, and with D3 chose the arrangement, and but for a ferromagnet set the film's thinning and inner displacements and each slab's far face, which DFT holds as they are. r²SCAN+rVV10 in our DFT code (PAW, 480 eV, dipole correction) relaxed up to 6 Å on each side of the interface, and the same atoms of each slab alone, for up to three pairs of endings. The values are those of the pair with the highest work of separation less what its two cuts cost in the potential. Band edges are those of the unstrained bulk crystals in HSE06, plus any spin–orbit shift from r²SCAN in VASP, lined up by the atoms' potentials in each slab's middle, and followed to the interface along any field there.", "check_against_measurements": {"summary": "The valence offsets were compared with published measurements on 103 pairs, whatever face was measured, and the conduction offsets on 40, many of them derived from measured gaps. They were 0.91 and 0.93 eV off (root mean square). Half of the valence offsets were within 0.38 eV, but 19 missed by over 1 eV, and the worst by 3.9 eV. Sorted afterwards, those with a face that is said to be made neutral by a partly filled plane, or with a warning of a field, did no better than predicting no change, and those with a gap of over 6 eV were about 1.2 eV off. The work and the dipole are unchecked. About a fifth of the library was added after this comparison: most of its magnets, ordered alloys and semimetals, every crystal of over 24 atoms, and those with Pr, Nd or a noble gas.", "properties": {"valence offset": {"bar": "missed, with a mean error in a change of 0.92 eV, against a bar of 0.35 and 1.76 for predicting no change", "least_change_taken_as_resolved": "0.95 eV"}, "conduction offset": {"bar": "missed, with a mean error in a change of 0.70 eV, against a bar of 0.35 and 1.42 for predicting no change", "least_change_taken_as_resolved": "0.95 eV"}}}, "known_limit": "Our DFT code often warns that a k-mesh, which is shifted off Γ, lacks the crystal's symmetry. For 107 bulk crystals with that warning, the HSE06 gaps were within 0.1 eV of VASP's. Its effect on the slabs is untested.", "warnings": ["Nothing tests whether the two crystals would react, or whether this interface could be grown. Other faces, endings or oxygen contents can give very different values."], "substrate": {"formula": "SrS", "space_group": "Fm-3m", "lattice_lengths_A": [6.025, 6.025, 6.025], "face": "(100)", "cells_in_the_ending": 1, "outer_planes_before_relaxing": "SrS, SrS at 3.0 Å", "hse06_gap_eV": 3.42, "spin_orbit_coupling_included": true, "bare_ionisation_energy_eV": 5.22, "bare_electron_affinity_eV": 1.8}, "film": {"formula": "HfGeO4", "space_group": "I4_1/a", "lattice_lengths_A": [4.846, 4.846, 10.453], "face": "(001)", "cells_in_the_ending": 1, "outer_planes_before_relaxing": "O₂, HfGe at 0.9 Å, O₂ at 1.7 Å, O₂ at 2.6 Å", "hse06_gap_eV": 6.24, "spin_orbit_coupling_included": true, "bare_ionisation_energy_eV": 8.93, "bare_electron_affinity_eV": 2.69}, "fit": "4 cells of HfGeO₄(001) on 5 of SrS(100), with [010] along [01-3], in 90.7 Å² and 228 atoms; the film is strained by −1.7% and −1.7% in the plane and +1.6% along its normal", "values": {"valence_offset_eV": -2.98, "conduction_offset_eV": -0.15, "work_of_separation_J_per_m2": 0.48, "shortest_distance_across_A": 2.31, "interface_dipole_eV": 0.74, "alignment": "staggered (type II), with the lower conduction edge in HfGeO₄ and the higher valence edge in SrS"}, "standard_errors": {}, "definitions": {"valence_offset_eV": "The film's valence edge less the substrate's.", "conduction_offset_eV": "The film's conduction edge less the substrate's.", "work_of_separation_J_per_m2": "The energy to part the interface into two relaxed slabs, with the film still strained.", "shortest_distance_across_A": "The shortest distance between an atom of the substrate and one of the film.", "interface_dipole_eV": "How far joining raises the film's levels against the substrate's, from where a common vacuum level puts them."}, "search": ["the learned potential PET-MAD, with D3's dispersion, relaxed 32 placings, and has a work of separation of 0.56 J/m² for this one", "SrS ends, before relaxing and in one cell of its face, in SrS, SrS at 3.0 Å", "HfGeO₄ ends, before relaxing and in one cell of its face, in O₂, HfGe at 0.9 Å, O₂ at 1.7 Å, O₂ at 2.6 Å"], "other_endings": [], "bonding": "shortest distance across 2.31 Å (Ge–S, the film's atom first); contacts within 1.17 times their covalent radii and 0.7 Å of both atoms' shortest: Ge–S 1.1 per nm² at 2.31 Å, O–Sr 6.6 per nm² at 2.65–2.94 Å, Ge–Sr 1.1 per nm² at 3.46 Å", "structure": {"cell_A": [[4.26, 8.521, 0.0], [-8.521, 4.26, 0.0], [0.0, 0.0, 50.4]], "symbols": "Sr S Sr S Sr S Sr S Sr S Sr S Sr S Sr S Sr S Sr S Sr S Sr S Sr S Sr S Sr S Sr S Sr S Sr S Sr S Sr S Sr S Sr S Sr S Sr S Sr S Sr S Sr S Sr S Sr S Sr S O O Hf Ge O O O O Hf Ge O O O O Hf Ge O O O O Hf Ge O O O O Hf Ge O O O O Hf Ge O O O O Hf Ge O O O O Hf Ge O O O O Hf Ge O O O O Hf Ge O O O O Hf Ge O O O O Hf Ge O O O O Hf Ge O O O O Hf Ge O O O O Hf Ge O O O O Hf Ge O O O O Hf Ge O O O O Hf Ge O O O O Hf Ge O O O O Hf Ge O O O O Hf Ge O O O O Hf Ge O O O O Hf Ge O O O O Hf Ge O O O O Hf Ge O O O O Hf Ge O O O O Hf Ge O O O O Hf Ge O O", "substrate_atoms": 60, "positions_from_the_learned_potential_A": [[-2.13, 6.39, 7.52], [-4.26, 8.52, 7.48], [-4.26, 4.26, 10.46], [-2.13, 6.39, 10.48], [-2.13, 6.39, 13.49], [-4.26, 4.26, 13.49], [-4.26, 4.26, 16.5], [-2.13, 6.39, 16.5], [-2.15, 6.38, 19.52], [-4.25, 4.22, 19.52], [-4.32, 4.24, 22.71], [-2.15, 6.29, 22.38], [-2.13, 10.65, 7.52], [-8.52, 4.26, 7.48], [-4.26, 8.52, 10.46], [-2.13, 10.65, 10.48], [-2.13, 10.65, 13.49], [-4.26, 8.52, 13.49], [-4.26, 8.52, 16.5], [-2.13, 10.65, 16.5], [-2.14, 10.64, 19.53], [-4.26, 8.52, 19.46], [-4.25, 8.52, 22.64], [-2.1, 10.54, 22.4], [-6.39, 6.39, 7.52], [0.0, 4.26, 7.48], [-8.52, 4.26, 10.46], [-6.39, 6.39, 10.48], [-6.39, 6.39, 13.49], [0.0, 0.0, 13.49], [0.0, 0.0, 16.5], [-6.39, 6.39, 16.5], [-6.37, 6.39, 19.54], [-0.01, 0.04, 19.52], [-8.44, 4.27, 22.7], [-6.41, 6.5, 22.4], [2.13, 6.39, 7.52], [0.0, 8.52, 7.48], [0.0, 4.26, 10.46], [2.13, 6.39, 10.48], [2.13, 6.39, 13.49], [-0.0, 4.26, 13.49], [-0.0, 4.26, 16.5], [2.13, 6.39, 16.5], [2.16, 6.4, 19.52], [-0.02, 4.24, 19.47], [0.1, 4.41, 22.51], [2.16, 6.49, 22.38], [-2.13, 2.13, 7.52], [-4.26, 4.26, 7.48], [0.0, 8.52, 10.46], [-2.13, 2.13, 10.48], [-2.13, 2.13, 13.49], [-0.0, 8.52, 13.49], [-0.0, 8.52, 16.5], [-2.13, 2.13, 16.5], [-2.12, 2.13, 19.52], [0.03, 8.54, 19.47], [-0.08, 8.36, 22.5], [-2.12, 2.12, 22.81], [-0.38, 2.56, 42.92], [0.44, 10.2, 42.92], [-2.1, 2.12, 41.92], [-1.04, 9.57, 42.18], [2.53, 8.76, 41.2], [-2.47, 4.0, 41.2], [-3.44, 1.86, 40.18], [-0.76, 2.38, 40.18], [1.1, 8.51, 39.35], [-4.23, 3.19, 39.35], [-2.91, 3.96, 38.48], [2.98, 8.8, 38.48], [0.85, 9.86, 37.56], [-0.78, 2.9, 37.56], [-1.03, 9.58, 36.68], [-2.1, 2.12, 36.68], [-2.87, 3.43, 35.8], [-1.32, 0.81, 35.8], [-0.25, 2.94, 34.9], [0.32, 9.82, 34.9], [-4.23, 3.19, 34.03], [1.1, 8.51, 34.03], [2.41, 9.29, 33.15], [-2.34, 3.47, 33.15], [-0.21, 2.41, 32.25], [0.28, 10.35, 32.25], [-2.1, 2.12, 31.37], [-1.03, 9.58, 31.37], [2.48, 8.76, 30.47], [-2.41, 4.01, 30.47], [-3.41, 1.84, 29.5], [-0.78, 2.4, 29.5], [1.13, 8.44, 28.74], [-4.17, 3.21, 28.7], [-2.85, 3.97, 27.81], [2.92, 8.8, 27.81], [0.91, 10.01, 26.25], [-0.85, 2.76, 26.23], [-1.0, 9.65, 26.08], [-2.11, 2.12, 25.14], [-2.95, 3.89, 24.95], [3.0, 8.88, 24.95], [1.75, 6.82, 42.92], [-1.69, 5.94, 42.92], [0.03, 6.38, 41.92], [-3.17, 5.31, 42.18], [0.4, 4.5, 41.2], [-0.34, 8.26, 41.2], [-1.31, 6.12, 40.18], [1.37, 6.64, 40.18], [-1.03, 4.25, 39.35], [-2.1, 7.45, 39.35], [-0.78, 8.22, 38.48], [0.85, 4.54, 38.48], [-1.28, 5.6, 37.56], [1.35, 7.16, 37.56], [-3.16, 5.32, 36.68], [0.03, 6.38, 36.68], [-0.74, 7.69, 35.8], [0.81, 5.07, 35.8], [1.88, 7.2, 34.9], [-1.81, 5.56, 34.9], [-2.1, 7.45, 34.03], [-1.03, 4.25, 34.03], [0.28, 5.03, 33.15], [-0.21, 7.73, 33.15], [1.92, 6.67, 32.25], [-1.85, 6.09, 32.25], [0.03, 6.38, 31.37], [-3.16, 5.32, 31.37], [0.3, 4.49, 30.49], [-0.24, 8.27, 30.49], [-1.32, 6.18, 29.56], [1.39, 6.59, 29.56], [-1.06, 4.32, 28.74], [-2.07, 7.51, 28.67], [-0.71, 8.28, 27.82], [0.77, 4.49, 27.82], [-1.27, 5.75, 26.82], [1.34, 7.02, 26.82], [-3.17, 5.4, 26.15], [0.03, 6.39, 25.81], [-0.58, 7.87, 25.02], [0.64, 4.91, 25.02], [-4.64, 4.69, 42.92], [-3.82, 12.33, 42.92], [-6.36, 4.25, 41.92], [3.22, 7.44, 42.18], [-1.73, 10.89, 41.2], [-6.73, 6.13, 41.2], [-7.7, 3.99, 40.18], [-5.02, 4.51, 40.18], [-3.16, 10.64, 39.35], [0.03, 1.06, 39.35], [-7.17, 6.09, 38.48], [-1.28, 10.93, 38.48], [-3.41, 11.99, 37.56], [-5.05, 5.03, 37.56], [3.23, 7.45, 36.68], [-6.36, 4.25, 36.68], [-7.13, 5.56, 35.8], [-5.58, 2.94, 35.8], [-4.51, 5.07, 34.9], [-3.94, 11.95, 34.9], [0.03, 1.06, 34.03], [-3.16, 10.64, 34.03], [-1.85, 11.42, 33.15], [-6.6, 5.6, 33.15], [-4.47, 4.54, 32.25], [-3.98, 12.48, 32.25], [-6.36, 4.25, 31.37], [3.23, 7.45, 31.37], [-1.78, 10.9, 30.48], [-6.68, 6.13, 30.47], [-7.72, 4.01, 29.56], [-4.99, 4.49, 29.57], [-3.14, 10.65, 28.73], [-0.02, 1.04, 28.7], [-7.24, 6.11, 27.83], [-1.21, 10.92, 27.83], [-3.42, 12.0, 26.94], [-5.04, 5.03, 26.94], [3.23, 7.37, 26.15], [-6.36, 4.25, 26.06], [-7.01, 5.6, 25.16], [-5.7, 2.9, 25.16], [-2.51, 8.95, 42.92], [-5.95, 8.07, 42.92], [-4.23, 8.51, 41.92], [1.09, 3.18, 42.18], [-3.86, 6.63, 41.2], [-4.6, 10.39, 41.2], [-5.57, 8.25, 40.18], [-2.89, 8.77, 40.18], [-5.29, 6.38, 39.35], [2.16, 5.32, 39.35], [-5.04, 10.35, 38.48], [-3.41, 6.67, 38.48], [-5.54, 7.73, 37.56], [-2.92, 9.29, 37.56], [1.1, 3.19, 36.68], [-4.23, 8.51, 36.68], [-5.0, 9.82, 35.8], [-3.45, 7.2, 35.8], [-2.38, 9.33, 34.9], [-6.07, 7.69, 34.9], [2.16, 5.32, 34.03], [-5.29, 6.38, 34.03], [-3.98, 7.16, 33.15], [-4.47, 9.86, 33.15], [-2.34, 8.8, 32.25], [-6.11, 8.22, 32.25], [-4.23, 8.51, 31.37], [1.1, 3.19, 31.37], [-3.95, 6.62, 30.49], [-4.5, 10.4, 30.49], [-5.62, 8.25, 29.59], [-2.84, 8.77, 29.6], [-5.32, 6.38, 28.73], [2.13, 5.25, 28.67], [-5.03, 10.3, 27.89], [-3.43, 6.73, 27.89], [-5.59, 7.81, 26.93], [-2.87, 9.22, 26.93], [1.06, 3.11, 26.07], [-4.23, 8.51, 26.07], [-4.79, 9.89, 25.12], [-3.67, 7.14, 25.12]], "relaxed_positions_A": [[-2.13, 6.39, 7.52], [-4.26, 8.52, 7.48], [-4.26, 4.26, 10.46], [-2.13, 6.39, 10.48], [-2.13, 6.39, 13.49], [-4.26, 4.26, 13.49], [-4.26, 4.26, 16.5], [-2.13, 6.39, 16.5], [-2.15, 6.38, 19.5], [-4.25, 4.22, 19.57], [-4.32, 4.24, 22.64], [-2.15, 6.28, 22.42], [-2.13, 10.65, 7.52], [-8.52, 4.26, 7.48], [-4.26, 8.52, 10.46], [-2.13, 10.65, 10.48], [-2.13, 10.65, 13.49], [-4.26, 8.52, 13.49], [-4.26, 8.52, 16.5], [-2.13, 10.65, 16.5], [-2.14, 10.64, 19.51], [-4.26, 8.52, 19.5], [-4.25, 8.52, 22.58], [-2.1, 10.53, 22.43], [-6.39, 6.39, 7.52], [0.0, 4.26, 7.48], [-8.52, 4.26, 10.46], [-6.39, 6.39, 10.48], [-6.39, 6.39, 13.49], [0.0, 0.0, 13.49], [0.0, 0.0, 16.5], [-6.39, 6.39, 16.5], [-6.37, 6.4, 19.51], [-0.0, 0.04, 19.57], [-8.45, 4.27, 22.63], [-6.41, 6.51, 22.44], [2.13, 6.39, 7.52], [0.0, 8.52, 7.48], [0.0, 4.26, 10.46], [2.13, 6.39, 10.48], [2.13, 6.39, 13.49], [0.0, 4.26, 13.49], [0.0, 4.26, 16.5], [2.13, 6.39, 16.5], [2.16, 6.4, 19.5], [-0.02, 4.25, 19.49], [0.09, 4.41, 22.46], [2.16, 6.5, 22.42], [-2.13, 2.13, 7.52], [-4.26, 4.26, 7.48], [0.0, 8.52, 10.46], [-2.13, 2.13, 10.48], [-2.13, 2.13, 13.49], [0.0, 8.52, 13.49], [0.0, 8.52, 16.5], [-2.13, 2.13, 16.5], [-2.13, 2.13, 19.46], [0.02, 8.53, 19.49], [-0.08, 8.37, 22.45], [-2.12, 2.12, 22.88], [-0.39, 2.56, 42.89], [0.43, 10.21, 42.89], [-2.11, 2.12, 41.89], [-1.04, 9.58, 42.15], [2.52, 8.76, 41.17], [-2.47, 4.0, 41.17], [-3.45, 1.86, 40.15], [-0.76, 2.38, 40.15], [1.09, 8.51, 39.32], [-4.23, 3.19, 39.32], [-2.92, 3.96, 38.45], [2.97, 8.81, 38.45], [0.85, 9.87, 37.53], [-0.79, 2.9, 37.53], [-1.04, 9.58, 36.65], [-2.1, 2.12, 36.65], [-2.88, 3.43, 35.77], [-1.33, 0.81, 35.78], [-0.26, 2.94, 34.87], [0.32, 9.83, 34.87], [-4.23, 3.19, 34.0], [1.09, 8.51, 34.0], [2.4, 9.29, 33.12], [-2.35, 3.48, 33.12], [-0.22, 2.41, 32.22], [0.27, 10.36, 32.22], [-2.1, 2.12, 31.34], [-1.04, 9.58, 31.34], [2.46, 8.76, 30.46], [-2.4, 4.01, 30.47], [-3.43, 1.85, 29.49], [-0.78, 2.39, 29.49], [1.12, 8.46, 28.68], [-4.19, 3.21, 28.66], [-2.87, 3.99, 27.81], [2.93, 8.78, 27.81], [0.91, 9.99, 26.35], [-0.86, 2.77, 26.34], [-0.99, 9.65, 26.04], [-2.11, 2.12, 25.19], [-2.95, 3.85, 25.01], [3.0, 8.92, 25.01], [1.74, 6.82, 42.89], [-1.7, 5.95, 42.89], [0.02, 6.38, 41.89], [-3.17, 5.32, 42.15], [0.39, 4.5, 41.17], [-0.34, 8.26, 41.17], [-1.32, 6.12, 40.15], [1.37, 6.64, 40.15], [-1.04, 4.25, 39.32], [-2.1, 7.45, 39.32], [-0.79, 8.22, 38.45], [0.84, 4.55, 38.45], [-1.28, 5.61, 37.53], [1.34, 7.16, 37.53], [-3.17, 5.32, 36.65], [0.03, 6.38, 36.65], [-0.75, 7.69, 35.77], [0.8, 5.07, 35.78], [1.87, 7.2, 34.87], [-1.82, 5.57, 34.87], [-2.1, 7.45, 34.0], [-1.04, 4.25, 34.0], [0.27, 5.03, 33.12], [-0.22, 7.74, 33.12], [1.91, 6.67, 32.22], [-1.86, 6.1, 32.22], [0.03, 6.38, 31.34], [-3.17, 5.32, 31.34], [0.3, 4.5, 30.48], [-0.24, 8.27, 30.48], [-1.33, 6.17, 29.54], [1.39, 6.6, 29.53], [-1.06, 4.31, 28.68], [-2.07, 7.51, 28.64], [-0.71, 8.28, 27.81], [0.77, 4.49, 27.8], [-1.28, 5.76, 26.81], [1.34, 7.01, 26.8], [-3.17, 5.41, 26.11], [0.03, 6.38, 25.77], [-0.56, 7.88, 25.01], [0.61, 4.89, 25.01], [-4.65, 4.69, 42.89], [-3.83, 12.34, 42.89], [-6.37, 4.25, 41.89], [3.22, 7.45, 42.15], [-1.74, 10.89, 41.17], [-6.73, 6.13, 41.17], [-7.71, 3.99, 40.15], [-5.02, 4.51, 40.15], [-3.17, 10.64, 39.32], [0.03, 1.06, 39.32], [-7.18, 6.09, 38.45], [-1.29, 10.94, 38.45], [-3.41, 12.0, 37.53], [-5.05, 5.03, 37.53], [3.22, 7.45, 36.65], [-6.36, 4.25, 36.65], [-7.14, 5.56, 35.77], [-5.59, 2.94, 35.78], [-4.52, 5.07, 34.87], [-3.95, 11.96, 34.87], [0.03, 1.06, 34.0], [-3.17, 10.64, 34.0], [-1.86, 11.42, 33.12], [-6.61, 5.61, 33.12], [-4.48, 4.54, 32.22], [-3.99, 12.49, 32.22], [-6.36, 4.25, 31.34], [3.22, 7.45, 31.34], [-1.79, 10.9, 30.47], [-6.67, 6.13, 30.47], [-7.73, 4.01, 29.56], [-4.99, 4.5, 29.56], [-3.14, 10.64, 28.7], [-0.01, 1.04, 28.66], [-7.24, 6.12, 27.82], [-1.23, 10.91, 27.82], [-3.42, 12.0, 26.93], [-5.05, 5.03, 26.94], [3.23, 7.35, 26.11], [-6.36, 4.25, 26.03], [-7.05, 5.6, 25.17], [-5.67, 2.91, 25.17], [-2.52, 8.95, 42.89], [-5.96, 8.08, 42.89], [-4.24, 8.51, 41.89], [1.09, 3.19, 42.15], [-3.87, 6.63, 41.17], [-4.6, 10.39, 41.17], [-5.58, 8.25, 40.15], [-2.89, 8.78, 40.15], [-5.3, 6.38, 39.32], [2.16, 5.32, 39.32], [-5.05, 10.35, 38.45], [-3.42, 6.68, 38.45], [-5.54, 7.74, 37.53], [-2.92, 9.29, 37.53], [1.09, 3.19, 36.65], [-4.23, 8.51, 36.65], [-5.01, 9.82, 35.77], [-3.46, 7.2, 35.78], [-2.39, 9.33, 34.87], [-6.08, 7.7, 34.87], [2.16, 5.32, 34.0], [-5.3, 6.38, 34.0], [-3.99, 7.16, 33.12], [-4.48, 9.87, 33.12], [-2.35, 8.8, 32.22], [-6.12, 8.23, 32.22], [-4.23, 8.51, 31.34], [1.09, 3.19, 31.34], [-3.96, 6.63, 30.49], [-4.5, 10.4, 30.49], [-5.63, 8.26, 29.58], [-2.84, 8.77, 29.58], [-5.32, 6.38, 28.7], [2.12, 5.26, 28.64], [-5.03, 10.3, 27.88], [-3.44, 6.72, 27.88], [-5.6, 7.82, 26.93], [-2.87, 9.21, 26.92], [1.05, 3.12, 26.03], [-4.23, 8.51, 26.04], [-4.79, 9.89, 25.11], [-3.68, 7.14, 25.11]], "largest_force_eV_per_A": 0.075}, "run_times": ["structure search with the learned potential PET-MAD and D3 (228 atoms): 733 s on 16 vCPUs (AMD EPYC).", "r²SCAN+rVV10 potentials and edges of a bulk crystal in our DFT code, 2 runs (2 to 12 atoms): 4 to 6 s each on 16 vCPUs (AMD EPYC).", "HSE06 band edges of a bulk crystal in our DFT code, 2 runs (2 to 12 atoms): 4 to 11 s each on 16 vCPUs (AMD EPYC).", "r²SCAN+rVV10 relaxation of a slab in our DFT code, 3 runs (60 to 228 atoms): 40 to 1,329 s each on 16 vCPUs (AMD EPYC, Intel Xeon).", "r²SCAN+rVV10 single point of a slab in our DFT code, 3 runs (60 to 228 atoms): 15 to 347 s each on 16 vCPUs (AMD EPYC, Intel Xeon)."]}